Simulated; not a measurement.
{"title": "Electromigration barriers: the Al vacancy in PtAl2", "crystal": {"formula": "PtAl2", "structure": "fluorite", "space group": "Fm-3m (225)", "r²SCAN conventional cell's edges in Å, and its angles": [5.906, 5.906, 5.906, 90.0, 90.0, 90.0]}, "method": "Plane-wave PAW DFT in our DFT code, in a periodic cell of 96 sites, at the perfect crystal's lattice at 0 K, with no spin–orbit coupling or zero-point energy. The learned potential PET-MAD proposed the starting structures, and gives none of the values. Structures and vibrations are r²SCAN's, without spin, with 0.25 eV of Gaussian smearing and k-points about 0.19 Å⁻¹ apart. Energies are single points on an interpolated mesh that is three times as fine, extrapolated from 0.15 eV of smearing to none, each with a search for lower electronic and magnetic states at 0.38 Å⁻¹. PBEsol and RPBE take those structures, scaled to their own volumes of the crystal. The smooth cutoff's middle is 570 eV in r²SCAN and 360 eV in the others. Each energy is corrected to zero pressure, by r²SCAN's stress and bulk modulus.", "lab_check": "This method missed its lab check. The main method differed from the measured values of 12 energies of vacancies' formation and migration by 12% on average; 5 elements' activation energies of self-diffusion by 3% on average; 5 elements' diffusion coefficients at high temperatures by a factor of 6.9 on average (all too low); 7 tracers' activation energies in compounds by 27% on average (5 too high); and 4 tracers' diffusion coefficients in compounds by a factor of 110 on average (all too low). Those are in Al, Co, Cu, Mo, MoSi2, Ni2Si, Ni3Al, NiAl, TiAl and W, and we found no firm value for Ru, Rh or Ir. Only the compounds' tracers were outside our limits. Compounds were taken as exactly stoichiometric, though a slight excess of one element can move their energies by more than these misses.", "our_tests": "In r²SCAN, in five or six crystals of high symmetry, cells of over twice the size moved 24 single defects' formation energies by 2% on average (0.13 eV at most), and 10 vacancies' barriers by 2% (0.08 eV). One of those cells' 9 searches for an interstitial missed its lowest form, by 0.2 eV. Denser k-points moved such energies by under 1% on average, and prefactors by up to threefold. A second search, on another potential, repeated 20 of 20 defects' barriers, and VASP's single points differed on 13 by under 1% on average (0.04 eV at most). A search can still miss a lower form or route. ", "about": "As this defect travels it carries 1 Al atom the other way. A migration barrier is the highest saddle of the lowest route found on which the defect advances without end, over the lowest form that has the same atoms, which needn't lie on that route. How much it carries depends on its number too, so the activation energy adds its formation energy, with atoms taken from or given to the bulk. That is an effective energy at 300 °C, with the chemical potentials that the bulk's single defects set at the exact composition. Rates are from classical harmonic transition-state theory, with the forms in equilibrium with each other, and are poor for barriers under about 0.15 eV. All methods use r²SCAN's vibrations of all the free atoms, in which any mode under 1.0 THz counts as that, but for a saddle's unstable one. Diffusion is that of a walk on the listed hops. A hop with no prefactor of its own takes that of r²SCAN's limiting one, and a form with no vibrations of its own takes the entropy of r²SCAN's lowest. The walk's count of parallel paths can be threefold off. The temperatures stand for a working chip, an accelerated test and the hottest step in making its wiring, at zero pressure. The current's force isn't calculated here. Lengths are in Å, volumes in Å³, charges in e and moments in μB. Bader charges are rough, and are left out where the program found their basins unstable.", "search": {"about": "The potential tried hops of near atoms of either element into an empty site, and of two in a chain where one alone fell back. The defect had to stay within about 5 Å across, with at most three further misplaced atoms or empty sites. It sought no saddle over 7 eV. r²SCAN screened the likely hops by single points, and refined the lowest routes by climbing-image elastic bands.", "on the potential": {"forms": 2, "elastic bands": 9}, "in r²SCAN": {"single points": 7, "relaxations": 1, "elastic bands": 2}}, "effective formation energy of its lowest form, eV": {"r²SCAN": 2.07, "PBEsol": 2.18, "RPBE": 1.79, "spread": "0.39 eV, or 19% of their mean size"}, "supercell": [[-11.8111, 0.0, 0.0], [0.0, 0.0, -11.8111], [0.0, -11.8111, 0.0]], "perfect crystal, in r²SCAN": {"Al": {"mean Bader charge": 2.01, "mean Bader volume": 6.7}, "Pt": {"mean Bader charge": -4.03, "mean Bader volume": 38.2}}, "forms, with energies over each method's lowest": [{"form": 1, "energy, eV": {"r²SCAN": 0.0, "PBEsol": 0.0, "RPBE": 0.0}, "in r²SCAN": {"parts": [{"part": "Al vacancy", "neighbours": {"Pt": "4 at 2.55", "Al": "6 at 2.94"}, "neighbours in the perfect cell": {"Pt": "4 at 2.56", "Al": "6 at 2.95"}, "neighbours' mean Bader charges": {"Pt": -3.5, "Al": 1.96}}], "structure": {"elements, in order": "Al63Pt32", "positions": [[-7.3791, -4.4263, -4.4264], [-4.429, -7.3818, -7.3818], [-1.4499, -4.4551, -4.4551], [-1.4648, -4.4409, -7.4044], [-10.3349, -1.4766, -4.4347], [-10.3345, -1.4762, -7.382], [-7.4082, -10.3084, -4.4556], [-1.4647, -7.4043, -4.4409], [-10.3345, -4.4347, -1.4759], [-10.3125, -4.4407, -4.441], [-7.395, -1.4764, -1.4765], [-10.3345, -7.3818, -1.4765], [-7.4079, -4.4554, -10.3084], [-7.3936, -4.441, -7.3595], [-4.4292, -1.4763, -4.4422], [-4.4289, -1.4764, -7.3819], [-1.479, -10.3376, -4.4261], [-1.4646, -10.3233, -7.3594], [-10.335, -7.3815, -4.4376], [-7.3937, -7.3592, -4.4408], [-4.429, -4.4419, -1.4763], [-4.4221, -4.4272, -4.4274], [-1.4638, -1.4762, -1.4766], [-1.478, -1.4833, -4.4269], [-10.3345, -10.329, -1.4765], [-10.3572, -10.3229, -4.441], [-7.3878, -7.3819, -1.4766], [-4.4291, -7.3819, -1.4765], [-1.479, -4.4264, -10.3376], [-1.4783, -4.4273, -1.4831], [-10.3349, -1.4762, -10.3291], [-10.3342, -1.4763, -1.4763], [-7.3789, -10.3374, -10.3375], [-1.4646, -7.3598, -10.3227], [-10.3345, -4.4378, -7.3822], [-10.357, -4.4411, -10.323], [-7.3877, -1.4763, -7.3821], [-7.3938, -10.3227, -7.4043], [-4.4291, -7.3819, -4.4348], [-7.38, -1.4696, -4.4273], [-4.4292, -10.3216, -1.4763], [-4.4362, -10.3365, -4.4275], [-1.4708, -7.3819, -1.4762], [-7.3802, -4.427, -1.4696], [-4.4292, -1.4764, -10.3218], [-4.4289, -1.4764, -1.4763], [-1.4503, -10.3086, -10.3088], [-1.4784, -10.3363, -1.4697], [-10.335, -7.3822, -10.3259], [-7.3935, -7.4044, -10.323], [-4.429, -4.4346, -7.3818], [-4.4363, -4.4273, -10.3368], [-1.4709, -1.4763, -7.382], [-1.478, -1.4693, -10.3365], [-10.3345, -10.3261, -7.3816], [-10.3124, -10.3231, -10.3232], [-7.3904, -7.3819, -7.3817], [-7.3802, -10.3366, -1.4833], [-4.4291, -7.3818, -10.3293], [-7.3798, -1.4831, -10.3363], [-4.4292, -10.3292, -7.3818], [-4.4224, -10.3364, -10.3367], [-1.4677, -7.3822, -7.3821], [0.0033, -8.8557, -8.8548], [-5.9022, -8.8609, -8.8608], [-2.9559, -5.9029, -8.8611], [-0.0026, -2.9497, -8.8609], [-2.9556, -8.8612, -5.9027], [0.0028, -5.9085, -5.9089], [-0.0026, -8.8608, -2.9497], [-8.8613, -5.909, -8.8553], [-5.9196, -2.9671, -8.85], [-2.9386, 0.0145, -8.8503], [-8.8617, -8.8547, -5.9085], [-5.9022, -5.9028, -5.9028], [-2.9382, -2.9669, -5.9136], [-0.0026, -0.0034, -5.9028], [-5.9199, -8.8501, -2.9671], [-2.9385, -5.9135, -2.9672], [0.0084, -2.9671, -2.9665], [-2.9385, -8.8501, 0.0144], [-0.0026, -5.9031, -0.003], [-8.8555, -0.0029, -8.8612], [-8.8557, -2.9499, -5.903], [-5.9201, 0.0143, -5.9138], [-8.8558, -5.9025, -2.9499], [-5.9021, -2.9495, -2.9495], [-2.9563, -0.003, -2.9497], [-8.8557, -8.861, -0.0028], [-5.92, -5.9138, 0.0139], [-2.9558, -2.9493, -0.003], [0.0081, 0.0143, 0.0139], [-8.8664, 0.0145, -2.9674], [-8.8663, -2.9669, 0.0148], [-5.9023, -0.0033, -0.0035]]}}}], "hops, with energies likewise": [{"hop": 1, "from form": 1, "to form": 1, "moves": ["Al goes 2.94 Å along about ⟨001⟩, from Al's site to Al's site"], "saddle, eV": {"r²SCAN": 1.04, "PBEsol": 0.95, "RPBE": 0.91}, "r²SCAN Vineyard prefactor from form 1, THz": 19.0}], "directions": {"in any direction": {"the hops in one period of r²SCAN's route, each in some orientation and sense": [1, 1], "limiting hop": {"r²SCAN": 1, "PBEsol": 1, "RPBE": 1}, "migration barrier, eV": {"r²SCAN": 1.04, "PBEsol": 0.95, "RPBE": 0.91, "spread": "0.13 eV, or 14% of their mean size"}, "activation energy, with its formation, eV": {"r²SCAN": 3.11, "PBEsol": 3.13, "RPBE": 2.7, "spread": "0.44 eV, or 15% of their mean size"}, "r²SCAN migration volume": 1.2, "rates": {"r²SCAN unstable mode, i THz": 2.4, "r²SCAN Vineyard prefactor from form 1, in the fixed cell, THz": 19.0, "prefactor with thermal expansion, as used, THz": 27.0, "log10 of the passages over one such saddle each way, per second, over the number of defects in the lowest form": {"100 °C": {"r²SCAN": -0.6, "PBEsol": 0.6, "RPBE": 1.2, "spread": 1.8}, "300 °C": {"r²SCAN": 4.3, "PBEsol": 5.0, "RPBE": 5.4, "spread": 1.1}, "400 °C": {"r²SCAN": 5.6, "PBEsol": 6.3, "RPBE": 6.6, "spread": 1.0}}}, "log10 of the defect's own diffusion coefficient at 300 °C, in cm²/s": {"r²SCAN": -10.8, "PBEsol": -10.0, "RPBE": -9.6}, "limiting saddle, in r²SCAN": {"moving atoms": [{"element": "Al", "off the straight line": 0.83, "neighbours": {"Pt": "2 at 2.42, 2 at 3.00", "Al": "4 at 2.91"}, "Bader charge": 1.74, "Bader volume": 9.6}], "structure": {"elements, in order": "Al63Pt32", "positions": [[-7.3956, -4.4428, -4.4406], [-4.4447, -7.3689, -7.3922], [-1.5206, -4.3717, -4.3781], [-1.5206, -4.3717, -7.433], [-10.3216, -1.4919, -4.4189], [-10.3216, -1.4919, -7.3922], [-7.3244, -10.3789, -4.378], [-1.5462, -7.3425, -4.4396], [-10.3584, -4.4423, -1.482], [-10.3332, -4.4436, -4.4358], [-7.3733, -1.4843, -1.4553], [-10.3369, -7.3841, -1.4895], [-7.4066, -4.4538, -10.3249], [-7.3956, -4.4429, -7.3705], [-4.4203, -1.4674, -4.3977], [-4.4203, -1.4675, -7.4134], [-1.4709, -10.3293, -4.4678], [-1.4709, -10.3293, -7.3435], [-10.9246, -7.9724, -5.9051], [-7.3963, -7.3803, -4.4357], [-4.4371, -4.4205, -1.4553], [-4.4421, -4.4244, -4.4236], [-1.4459, -1.4412, -1.4603], [-1.4785, -1.4688, -4.4121], [-10.3232, -10.2819, -1.5275], [-10.2952, -10.4046, -4.4396], [-7.3951, -7.4056, -1.482], [-4.4137, -7.3847, -1.4646], [-1.4773, -4.4188, -10.3483], [-1.4773, -4.4187, -1.4628], [-10.3375, -1.4609, -10.3465], [-10.3375, -1.4609, -1.4646], [-7.3716, -10.3356, -10.3483], [-1.4236, -7.3704, -10.2836], [-10.3332, -4.4435, -7.3754], [-10.3585, -4.4423, -10.3291], [-7.3773, -1.4894, -7.3876], [-7.3245, -10.3789, -7.433], [-4.4447, -7.3688, -4.4189], [-7.3773, -1.4894, -4.4235], [-4.3939, -10.3042, -1.4603], [-4.4216, -10.3368, -4.412], [-1.4236, -7.3704, -1.5275], [-7.4065, -4.4538, -1.4861], [-4.4203, -1.4676, -10.3231], [-4.4203, -1.4675, -1.488], [-1.3896, -10.2479, -10.2667], [-1.3896, -10.2478, -1.5445], [-10.3369, -7.3841, -10.3217], [-7.3951, -7.4057, -10.3291], [-4.4421, -4.4245, -7.3875], [-4.437, -4.4205, -10.3557], [-1.4785, -1.4688, -7.399], [-1.4458, -1.4412, -10.3508], [-10.2951, -10.4045, -7.3715], [-10.3231, -10.282, -10.2837], [-7.3963, -7.3803, -7.3754], [-7.3715, -10.3356, -1.4628], [-4.4136, -7.3847, -10.3464], [-7.3732, -1.4842, -10.3558], [-4.4216, -10.3368, -7.3991], [-4.394, -10.3041, -10.3508], [-1.5462, -7.3425, -7.3715], [0.0683, -8.79, -8.678], [-5.9017, -8.8531, -8.8707], [-2.9619, -5.8909, -8.8765], [0.0052, -2.9488, -8.8707], [-2.9966, -8.8591, -5.9056], [-0.1193, -5.7694, -5.9055], [0.0681, -8.7901, -3.1333], [-8.8557, -5.9029, -8.8691], [-5.9216, -2.9688, -8.8681], [-2.9159, 0.037, -8.8771], [-8.7221, -8.9775, -5.9055], [-5.9038, -5.8977, -5.9056], [-2.9691, -2.931, -5.9056], [-0.0007, -0.0437, -5.9056], [-5.9016, -8.8531, -2.9404], [-2.962, -5.8909, -2.9345], [0.0052, -2.9489, -2.9404], [-2.8709, -8.8325, 0.0], [-0.0048, -5.9177, -0.0001], [-8.8436, -0.0091, -8.8766], [-8.8505, -2.9511, -5.9056], [-5.8839, -0.0162, -5.9056], [-8.8556, -5.9028, -2.9421], [-5.9216, -2.9688, -2.943], [-2.9158, 0.037, -2.9341], [-8.8705, -8.863, -0.0001], [-5.9287, -5.9212, 0.0001], [-2.9439, -2.9236, 0.0], [0.0257, 0.0819, 0.0], [-8.8436, -0.0092, -2.9345], [-8.874, -2.9759, 0.0], [-5.8763, 0.0089, 0.0]]}}}}, "for reference, copper's vacancy, calculated alike": {"migration barrier, eV": {"r²SCAN": 0.81, "PBEsol": 0.82, "RPBE": 0.69}, "activation energy, with its formation, eV": {"r²SCAN": 1.96, "PBEsol": 2.07, "RPBE": 1.68}}, "run_times": ["r²SCAN relaxation of the crystal, and its stresses in each functional, in our DFT code (3 atoms): 39 s on 16 vCPUs (AMD EPYC).", "r²SCAN relaxation in our DFT code, 2 runs (95 to 96 atoms): 12 to 14 s each on one H200.", "r²SCAN single point, with a search for lower electronic states, in our DFT code, 3 runs (95 to 96 atoms): 14 to 18 s each on one H200.", "PBEsol single point, with a search for lower electronic states, in our DFT code, 3 runs (95 to 96 atoms): 10 to 11 s each on one H200.", "RPBE single point, with a search for lower electronic states, in our DFT code, 3 runs (95 to 96 atoms): 10 to 14 s each on one H200.", "r²SCAN vibrations in our DFT code, 4 runs (95 to 96 atoms): 13 to 305 s each on one H200.", "search for forms and paths on a learned potential (95 atoms): 186 s on 16 vCPUs (AMD EPYC).", "r²SCAN single points on proposed structures in our DFT code, 2 runs (95 atoms): 8 to 18 s each on one H200.", "r²SCAN climbing-image elastic band in our DFT code, 2 runs (95 atoms): 32 to 36 s each on one H200."]}